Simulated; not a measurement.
{"material": "Fd-3m TiW(110) [bcc (110)] on F-43m ZnSe(110)", "family": "metals on semiconductors and insulators", "design": {"substrate": "ZnSe", "film": "TiW", "fit": 1}, "method": "One abrupt interface between two stoichiometric slabs in vacuum, at 0 K, with the film strained to the substrate. Indices are on the axes of each space group's standard setting. Each crystal was relaxed beforehand in r²SCAN+rVV10 in VASP. The learned potential PET-MAD ranked its faces and endings, and with D3 chose the arrangement, and but for magnetic metals and some other magnets set the film's thinning and inner displacements and each slab's far face, which DFT holds as they are. r²SCAN+rVV10 in our DFT code (PAW, 480 eV, dipole correction) relaxed up to 6 Å on each side of the interface, and the same atoms of each slab alone, for up to three pairs of endings. The values are those of the pair with the highest work of separation less the cost of its two cuts, which is the potential's less what the bare slabs gain in DFT. Band edges are those of the unstrained bulk crystals in HSE06, plus any spin–orbit shift from r²SCAN in VASP, lined up by the atoms' potentials in each slab's middle, and followed to the interface along any field there.", "check_against_measurements": {"summary": "The barriers were compared with published measurements on 249 pairs, whatever face was measured and with a pair's two barriers related by its measured gap, and were 0.45 eV off for electrons and 0.53 for holes (root mean square), with the largest misses on wide gaps. Their differences between two substrates under one metal beat predicting none, though for electrons only narrowly without the gaps of over 5 eV, but those between two metals on one substrate didn't: they were 0.44 eV off against 0.38, though 70% of those measured at 0.2 eV or more had the right sign. The works were compared with those of 62 pairs, mostly from liquid drops on ceramics or glass and then raised by 28% (the median by which the solid metals' calculated surface energies exceed their liquids' measured surface tensions), and were 0.76 J/m² too high on average, most of all on nitrides, SiC and diamond, and their differences were worse than predicting none (1.04 against 0.54 J/m²). The dipole is unchecked. Where two metals' barriers were calculated to differ by 0.65 eV or more, the measured difference was typically a third of that, so a ranking of metals is the calculation's, and may not hold in real contacts. The 25 electron barriers that were calculated at 0.6 eV or less, with 1.5 eV or more for holes, were 0.5 eV too low on average. About a fifth of the library was added after this comparison: most of its magnets, ordered alloys and semimetals, every crystal of over 24 atoms, and those with Pr, Nd or a noble gas. Eleven electron barriers with those metals, seven of them Cr's, were then 0.77 eV off, or 0.43 without Cr on BN, which was 2.2 eV too low. Three more were stopped unfinished.", "properties": {"electron barrier": {"bar": "missed, with an error in a change of substrate of 0.63 eV, against a bar of 0.40 and 1.31 for predicting no change", "least_change_taken_as_resolved": "0.65 eV"}, "hole barrier": {"bar": "missed, with an error in a change of substrate of 0.80 eV, against a bar of 0.40 and 1.71 for predicting no change", "least_change_taken_as_resolved": "0.8 eV"}}, "failed": {"a barrier's change between two metals on one substrate": "an error of 0.44 eV, against a bar of 0.40 and 0.38 for predicting no change", "work of separation": "an error in a change of 1.04 J/m², against a bar of 0.45 and 0.54 for predicting no change"}}, "known_limit": "Against measurements of liquid metals on crystals with a gap, this method's works of separation did worse than predicting no change. They are those of ideal, clean faces, and can be many times the measured ones, above all on diamond, SiC and nitrides. Our DFT code often warns that a k-mesh, which is shifted off Γ, lacks the crystal's symmetry. For 107 bulk crystals with that warning, the HSE06 gaps were within 0.1 eV of VASP's. Its effect on the slabs is untested.", "warnings": ["TiW is a small ordered cell, which stands for a crystal whose mixed atoms are usually disordered.", "Nothing tests how far the two crystals would react in time, or whether this interface could be grown. Other faces, endings or oxygen contents can give very different values."], "caution": "Some of these results are doubtful; see the notes after them.", "substrate": {"formula": "ZnSe", "space_group": "F-43m", "lattice_lengths_A": [5.645, 5.645, 5.645], "face": "(110)", "cells_in_the_ending": 1, "outer_planes_before_relaxing": "ZnSe, ZnSe at 2.0 Å", "on_the_relaxed_bare_face": "each element's outermost atom lies at a depth of 0.0 Å for Se and 0.6 Å for Zn", "hse06_gap_eV": 2.34, "r2scan_rvv10_gap_without_spin_orbit_coupling_eV": 1.87, "spin_orbit_coupling_included": true, "bare_ionisation_energy_eV": 6.18, "bare_electron_affinity_eV": 3.83}, "film": {"formula": "TiW", "space_group": "Fd-3m", "lattice_lengths_A": [6.341, 6.341, 6.341], "face": "(110)", "cells_in_the_ending": 1, "outer_planes_before_relaxing": "Ti₂W₂, Ti₂W₂ at 2.2 Å", "on_the_relaxed_bare_face": "each element's outermost atom lies at a depth of 0.0 Å for Ti and 0.2 Å for W", "note": "The lattice lengths are the unstrained crystal's, and the bare levels the strained film's.", "bare_work_function_eV": 4.59}, "fit": "3 cells of TiW(110) on 4 of ZnSe(110), with [1-1-2] along [1-10], in 90.1 Å² and 152 atoms; the film is strained by +2.8% and +2.8% in the plane and −3.1% along its normal", "values": {"electron_barrier_eV": 0.34, "hole_barrier_eV": 2.01, "work_of_separation_J_per_m2": 2.17, "shortest_distance_across_A": 2.55, "interface_dipole_eV": 0.42}, "standard_errors": {}, "definitions": {"electron_barrier_eV": "The substrate's conduction edge less the Fermi level.", "hole_barrier_eV": "The Fermi level less the substrate's valence edge.", "work_of_separation_J_per_m2": "The energy to part the interface into two relaxed slabs, with the film still strained.", "shortest_distance_across_A": "The shortest distance between an atom of the substrate and one of the film.", "interface_dipole_eV": "How far joining raises the film's levels against the substrate's, from where a common vacuum level puts them."}, "search": ["the learned potential PET-MAD, with D3's dispersion, relaxed 32 placings, and has a work of separation of 2.35 J/m² for this one", "ZnSe ends, before relaxing and in one cell of its face, in ZnSe, ZnSe at 2.0 Å", "TiW ends, before relaxing and in one cell of its face, in Ti₂W₂, Ti₂W₂ at 2.2 Å", "TiW's indices are on its ordered cell's axes, and its (110) is the (110) face of its parent bcc"], "other_endings": [], "bonding": "shortest distance across 2.55 Å (Ti–Se, the film's atom first); contacts within 1.17 times their covalent radii and 0.7 Å of both atoms' shortest: Ti–Se 6.7 per nm² at 2.55–2.61 Å, Ti–Zn 8.9 per nm² at 2.55–3.18 Å, W–Zn 8.9 per nm² at 2.59–3.30 Å, W–Se 6.7 per nm² at 2.60–2.69 Å", "structure": {"cell_A": [[7.983, 0.0, 0.0], [0.0, 11.289, 0.0], [0.0, 0.0, 44.8]], "symbols": "Zn Se Zn Se Zn Se Zn Se Zn Se Zn Se Zn Se Zn Se Zn Se Zn Se Zn Se Zn Se Zn Se Zn Se Zn Se Zn Se Zn Se Zn Se Zn Se Zn Se Zn Se Zn Se Zn Se Zn Se Zn Se Zn Se Zn Se Zn Se Zn Se Zn Se Zn Se Zn Se Zn Se Zn Se Zn Se Zn Se Zn Se Zn Se Zn Se Zn Se Ti Ti W W Ti Ti W W Ti Ti W W Ti Ti W W Ti Ti W W Ti Ti W W Ti Ti W W Ti Ti W W Ti Ti W W Ti Ti W W Ti Ti W W Ti Ti W W Ti Ti W W Ti Ti W W Ti Ti W W Ti Ti W W Ti Ti W W Ti Ti W W", "substrate_atoms": 80, "positions_from_the_learned_potential_A": [[1.99, 3.24, 7.47], [3.99, 4.36, 6.84], [0.0, 11.28, 8.9], [2.0, 1.41, 9.01], [2.0, 2.83, 11.0], [0.0, 4.25, 10.96], [0.0, 0.0, 12.97], [2.0, 1.41, 12.97], [2.0, 2.82, 14.97], [0.0, 4.23, 14.97], [0.0, 0.0, 16.96], [2.0, 1.41, 16.96], [2.0, 2.82, 18.96], [0.0, 4.23, 18.96], [0.03, 11.28, 20.94], [1.97, 1.44, 21.0], [1.96, 2.76, 23.05], [0.04, 4.33, 23.01], [6.89, 10.83, 25.08], [1.95, 1.3, 25.12], [1.99, 8.88, 7.47], [3.99, 10.0, 6.84], [0.0, 5.63, 8.9], [2.0, 7.05, 9.01], [2.0, 8.48, 11.0], [0.0, 9.9, 10.96], [0.0, 5.64, 12.97], [2.0, 7.06, 12.97], [2.0, 8.47, 14.97], [0.0, 9.88, 14.97], [0.0, 5.64, 16.96], [2.0, 7.06, 16.96], [2.0, 8.47, 18.96], [0.0, 9.88, 18.96], [0.03, 5.63, 20.93], [1.97, 7.09, 21.0], [2.0, 8.43, 23.02], [0.04, 10.0, 23.03], [6.94, 5.08, 25.11], [2.18, 7.07, 25.13], [5.98, 3.24, 7.47], [7.98, 4.36, 6.84], [3.99, 11.28, 8.9], [5.99, 1.41, 9.01], [5.99, 2.83, 11.0], [3.99, 4.25, 10.96], [3.99, 0.0, 12.97], [5.99, 1.41, 12.97], [5.99, 2.82, 14.97], [3.99, 4.23, 14.97], [3.99, 0.0, 16.96], [5.99, 1.41, 16.96], [5.99, 2.82, 18.96], [3.99, 4.23, 18.96], [3.95, 0.05, 20.9], [6.0, 1.36, 20.93], [6.06, 2.91, 22.73], [3.97, 4.14, 22.81], [4.2, 10.22, 25.12], [6.36, 2.06, 25.09], [5.98, 8.88, 7.47], [7.98, 10.0, 6.84], [3.99, 5.63, 8.9], [5.99, 7.05, 9.01], [5.99, 8.48, 11.0], [3.99, 9.9, 10.96], [3.99, 5.64, 12.97], [5.99, 7.06, 12.97], [5.99, 8.47, 14.97], [3.99, 9.88, 14.97], [3.99, 5.64, 16.96], [5.99, 7.06, 16.96], [5.99, 8.47, 18.96], [3.99, 9.88, 18.96], [3.95, 5.68, 20.91], [6.0, 7.0, 20.94], [6.09, 8.53, 22.75], [4.01, 9.8, 22.8], [4.2, 4.82, 25.08], [6.41, 7.7, 25.12], [6.93, 11.1, 37.96], [6.88, 2.67, 37.96], [4.26, 4.52, 37.81], [4.23, 1.71, 37.8], [5.56, 3.6, 35.76], [2.92, 2.64, 35.76], [5.57, 0.77, 35.81], [0.25, 1.71, 35.81], [6.9, 11.11, 33.6], [6.91, 2.64, 33.6], [4.24, 4.53, 33.59], [4.25, 1.7, 33.6], [5.57, 3.58, 31.42], [2.92, 2.64, 31.42], [5.56, 0.77, 31.42], [0.25, 1.7, 31.43], [6.92, 11.1, 29.25], [6.88, 2.63, 29.23], [4.24, 4.53, 29.23], [4.23, 1.71, 29.21], [5.58, 3.54, 27.02], [2.84, 2.78, 27.03], [5.57, 0.67, 27.14], [0.21, 1.66, 27.03], [1.61, 3.57, 37.96], [1.56, 6.43, 37.96], [6.92, 8.29, 37.81], [6.89, 5.48, 37.8], [0.24, 7.36, 35.76], [5.58, 6.4, 35.76], [0.25, 4.53, 35.81], [2.92, 5.47, 35.81], [1.58, 3.59, 33.6], [1.59, 6.41, 33.6], [6.9, 8.29, 33.59], [6.91, 5.46, 33.6], [0.25, 7.36, 31.42], [5.58, 6.4, 31.41], [0.23, 4.54, 31.45], [2.92, 5.47, 31.44], [1.57, 3.58, 29.3], [1.57, 6.43, 29.26], [6.93, 8.26, 29.21], [6.91, 5.46, 29.25], [0.29, 7.3, 26.91], [5.53, 6.33, 27.06], [0.33, 4.49, 27.3], [2.85, 5.51, 27.18], [4.27, 7.34, 37.96], [4.22, 10.19, 37.96], [1.6, 0.76, 37.81], [1.56, 9.24, 37.8], [2.9, 11.12, 35.76], [0.26, 10.17, 35.76], [2.91, 8.29, 35.81], [5.58, 9.23, 35.81], [4.24, 7.35, 33.6], [4.25, 10.17, 33.6], [1.58, 0.77, 33.59], [1.59, 9.23, 33.6], [2.91, 11.13, 31.43], [0.26, 10.17, 31.43], [2.91, 8.3, 31.43], [5.6, 9.22, 31.43], [4.25, 7.36, 29.25], [4.26, 10.19, 29.28], [1.58, 0.77, 29.22], [1.6, 9.25, 29.25], [2.92, 11.21, 27.11], [0.37, 10.12, 27.18], [2.97, 8.44, 27.17], [5.61, 9.23, 27.07]], "relaxed_positions_A": [[1.99, 3.24, 7.47], [3.99, 4.36, 6.84], [0.0, 11.28, 8.9], [2.0, 1.41, 9.01], [2.0, 2.83, 11.0], [0.0, 4.25, 10.96], [0.0, 0.0, 12.97], [2.0, 1.41, 12.97], [2.0, 2.82, 14.97], [0.0, 4.23, 14.97], [0.0, 0.0, 16.96], [2.0, 1.41, 16.96], [2.0, 2.82, 18.96], [0.0, 4.23, 18.96], [0.04, 11.28, 20.95], [1.97, 1.45, 20.99], [1.94, 2.75, 23.11], [0.04, 4.34, 23.03], [6.8, 10.78, 25.07], [2.0, 1.25, 25.1], [1.99, 8.88, 7.47], [3.99, 10.0, 6.84], [0.0, 5.63, 8.9], [2.0, 7.05, 9.01], [2.0, 8.48, 11.0], [0.0, 9.9, 10.96], [0.0, 5.64, 12.97], [2.0, 7.06, 12.97], [2.0, 8.47, 14.97], [0.0, 9.88, 14.97], [0.0, 5.64, 16.96], [2.0, 7.06, 16.96], [2.0, 8.47, 18.96], [0.0, 9.88, 18.96], [0.03, 5.62, 20.96], [1.96, 7.08, 20.98], [1.96, 8.43, 23.05], [0.03, 10.0, 23.02], [6.92, 5.08, 25.15], [2.16, 7.07, 25.13], [5.98, 3.24, 7.47], [7.98, 4.36, 6.84], [3.99, 11.28, 8.9], [5.99, 1.41, 9.01], [5.99, 2.83, 11.0], [3.99, 4.25, 10.96], [3.99, 0.0, 12.97], [5.99, 1.41, 12.97], [5.99, 2.82, 14.97], [3.99, 4.23, 14.97], [3.99, 0.0, 16.96], [5.99, 1.41, 16.96], [5.99, 2.82, 18.96], [3.99, 4.23, 18.96], [3.95, 0.06, 20.92], [6.01, 1.37, 20.93], [6.08, 2.92, 22.76], [3.96, 4.12, 22.81], [4.15, 10.17, 25.11], [6.37, 2.05, 25.12], [5.98, 8.88, 7.47], [7.98, 10.0, 6.84], [3.99, 5.63, 8.9], [5.99, 7.05, 9.01], [5.99, 8.48, 11.0], [3.99, 9.9, 10.96], [3.99, 5.64, 12.97], [5.99, 7.06, 12.97], [5.99, 8.47, 14.97], [3.99, 9.88, 14.97], [3.99, 5.64, 16.96], [5.99, 7.06, 16.96], [5.99, 8.47, 18.96], [3.99, 9.88, 18.96], [3.94, 5.68, 20.94], [6.0, 6.99, 20.92], [6.1, 8.53, 22.75], [3.99, 9.77, 22.77], [4.24, 4.83, 25.08], [6.45, 7.7, 25.11], [6.94, 11.11, 37.95], [6.89, 2.68, 37.94], [4.27, 4.54, 37.79], [4.24, 1.73, 37.79], [5.57, 3.61, 35.75], [2.93, 2.65, 35.75], [5.58, 0.78, 35.79], [0.27, 1.72, 35.79], [6.91, 11.13, 33.58], [6.92, 2.66, 33.58], [4.25, 4.55, 33.58], [4.26, 1.72, 33.58], [5.57, 3.58, 31.4], [2.94, 2.65, 31.4], [5.58, 0.77, 31.41], [0.28, 1.71, 31.43], [6.9, 11.14, 29.22], [6.92, 2.66, 29.23], [4.24, 4.53, 29.23], [4.25, 1.73, 29.22], [5.58, 3.56, 27.06], [2.82, 2.76, 27.03], [5.55, 0.65, 27.15], [0.24, 1.73, 27.04], [1.62, 3.59, 37.95], [1.57, 6.44, 37.94], [6.93, 8.3, 37.79], [6.9, 5.49, 37.79], [0.25, 7.37, 35.75], [5.59, 6.42, 35.75], [0.26, 4.54, 35.79], [2.93, 5.48, 35.79], [1.59, 3.6, 33.58], [1.6, 6.42, 33.58], [6.91, 8.31, 33.58], [6.92, 5.48, 33.58], [0.25, 7.37, 31.41], [5.59, 6.42, 31.4], [0.24, 4.55, 31.44], [2.94, 5.48, 31.44], [1.59, 3.6, 29.31], [1.55, 6.44, 29.26], [6.92, 8.28, 29.2], [6.91, 5.48, 29.24], [0.3, 7.31, 26.92], [5.51, 6.35, 27.05], [0.35, 4.5, 27.32], [2.87, 5.48, 27.17], [4.28, 7.35, 37.95], [4.23, 10.21, 37.94], [1.61, 0.78, 37.79], [1.57, 9.25, 37.79], [2.91, 11.14, 35.75], [0.27, 10.18, 35.75], [2.92, 8.31, 35.79], [5.59, 9.25, 35.79], [4.25, 7.37, 33.58], [4.26, 10.19, 33.58], [1.59, 0.78, 33.58], [1.6, 9.24, 33.58], [2.92, 11.14, 31.41], [0.27, 10.18, 31.4], [2.92, 8.32, 31.41], [5.6, 9.23, 31.43], [4.25, 7.37, 29.23], [4.28, 10.19, 29.28], [1.58, 0.81, 29.22], [1.63, 9.24, 29.25], [2.94, 11.18, 27.12], [0.32, 10.18, 27.24], [3.0, 8.46, 27.16], [5.59, 9.24, 27.07]], "largest_force_eV_per_A": 0.044}, "notes_on_the_results": {"warnings": ["The joined cell has rearranged, moving an atom of Zn in ZnSe by 1.3 Å, and another search could end elsewhere.", "The crystals have begun to react or mix, and the values include that. These atoms have lost at least half of their shortest bonds to their own crystal, and are bonded to the other: 1 Se of ZnSe (from Zn to Ti) and 1 Zn of ZnSe (from Se to Ti)."]}, "run_times": ["structure search with the learned potential PET-MAD and D3 (152 atoms): 466 s on 16 vCPUs (AMD EPYC).", "r²SCAN+rVV10 potentials and edges of a bulk crystal in our DFT code (2 atoms): 5 s on 16 vCPUs (Intel Xeon).", "HSE06 band edges of a bulk crystal in our DFT code (2 atoms): 6 s on 16 vCPUs (AMD EPYC).", "r²SCAN+rVV10 relaxation of a slab in our DFT code, 3 runs (72 to 152 atoms): 51 to 631 s each on 16 vCPUs (AMD EPYC).", "r²SCAN+rVV10 single point of a slab in our DFT code (152 atoms): 391 s on 60 vCPUs (Intel Xeon).", "r²SCAN+rVV10 single point of a slab in our DFT code, 2 runs (72 to 80 atoms): 135 to 182 s each on 16 vCPUs (AMD EPYC)."]}